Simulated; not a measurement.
{"property": "segregation of a dopant, solute or vacancy to a planar fault", "host": "ZnSe", "host_structure": "zinc-blende", "fault": "intrinsic stacking fault on (1 1 1)", "guest": "Ga on a site of Zn, at a charge of +1", "series": ["Guests on sites of Zn at the intrinsic stacking fault on (1 1 1) in zinc-blende ZnSe"], "definition": "A segregation energy is that of the cell with the guest at a site, less that with it at the reference, 12.7 Å from the fault's middle. A negative one means that the fault binds the guest. The cell has a uniform background of opposite charge, and no free carriers. The record is for this charge alone, which needn't be the stable one. The fault is polar: in r²SCAN an electron's potential energy steps by +0.013 eV across it, as the height rises towards the cation face. So a positive guest lies 0.013 eV higher anywhere below the fault, until free carriers screen the step. Its energies are shifted to count from the crystal on the other side, with the repeated cell's own field taken out. Every method takes r²SCAN's step, so they agree more than they otherwise would.", "method": "r²SCAN, with plane waves and PAW, in a fixed periodic cell of 192 sites, in which the faults lie 26 Å apart and the guest 13.9 Å from its images. The learned potential PET-MAD, which knows no charge, relaxed 20 starts, with the guest or its neighbours pushed off each site. r²SCAN relaxed every atom, from each ideal site, shaken and without symmetry. The plane waves faded out smoothly about a cutoff of 450 eV, with Gaussian smearing of 0.01 eV, and energies are taken to zero width. The k-mesh was 2×2×1, shifted off Γ. The DFT code's search for lower electronic states ran on each final structure, and included magnetic ones. HSE06 and PBEsol repeated the main sites as single points on r²SCAN's structures, at 300 and 300 eV. The structures were scaled by 0.994 for PBEsol, which brings the pure host to that functional's own volume. There is no spin–orbit coupling, and no vibration or temperature. Neighbours are listed out to 2.99 Å, or to 1.22 times the nearest one's distance if that is more.", "known_errors": "No segregation energy has been checked against a measurement. Wider or longer cells moved ten guests' energies by 0.003 eV (3%) on average, and at most by 0.019. A search with about three times the starts, and harder shakes, changed one of 32 cases drawn at random by over 0.01 eV: an interstitial H, by 0.08. None of those guests had a lone pair.", "segregation_energy_on_the_site_nearest_the_fault's_middle_eV": {"r2SCAN": 0.003, "HSE06": 0.005, "PBEsol": 0.003}, "agreement": "Every method is within 0.01 of zero.", "lowest_site_near_the_fault": {"height_ang": 3.69, "segregation_energy_eV": {"r2SCAN": -0.003, "HSE06": -0.005, "PBEsol": -0.002}}, "sites": [{"height_ang": 0.41, "segregation_energy_eV": {"r2SCAN": 0.003, "HSE06": 0.005, "PBEsol": 0.003}, "r2SCAN": {"without_the_guest": {"stacking": "hexagonal", "neighbours_ang": "4 Se at 2.457", "bader_charge_e": 0.84}, "neighbours_ang": "4 Se at 2.435", "move_off_the_site_ang": 0.0, "bader_charge_e": 1.12, "gap_on_a_mesh_that_misses_the_band_edges_eV": 2.38}}, {"height_ang": -2.87, "segregation_energy_eV": {"r2SCAN": 0.013, "HSE06": 0.016, "PBEsol": 0.012}, "r2SCAN": {"without_the_guest": {"stacking": "hexagonal", "neighbours_ang": "4 Se at 2.456", "bader_charge_e": 0.84}, "neighbours_ang": "4 Se at 2.436", "move_off_the_site_ang": 0.0, "bader_charge_e": 1.11, "gap_on_a_mesh_that_misses_the_band_edges_eV": 2.36}}, {"height_ang": 3.69, "segregation_energy_eV": {"r2SCAN": -0.003, "HSE06": -0.005, "PBEsol": -0.002}, "r2SCAN": {"without_the_guest": {"stacking": "cubic", "neighbours_ang": "4 Se at 2.454", "bader_charge_e": 0.84}, "neighbours_ang": "4 Se at 2.433", "move_off_the_site_ang": 0.0, "bader_charge_e": 1.12, "gap_on_a_mesh_that_misses_the_band_edges_eV": 2.38}}, {"height_ang": 10.23, "segregation_energy_eV": {"r2SCAN": 0.0}, "r2SCAN": {"without_the_guest": {"stacking": "cubic", "neighbours_ang": "4 Se at 2.454", "bader_charge_e": 0.84}, "neighbours_ang": "4 Se at 2.433", "move_off_the_site_ang": 0.0, "bader_charge_e": 1.11, "gap_on_a_mesh_that_misses_the_band_edges_eV": 2.33}}, {"height_ang": -12.69, "role": "the reference", "stands_at_eV": 0.013, "r2SCAN": {"without_the_guest": {"stacking": "cubic", "neighbours_ang": "4 Se at 2.454", "bader_charge_e": 0.84}, "neighbours_ang": "4 Se at 2.433", "move_off_the_site_ang": 0.0, "bader_charge_e": 1.11, "gap_on_a_mesh_that_misses_the_band_edges_eV": 2.32}}], "clean_fault_r2SCAN": {"energy_mJ_per_m2": 18.9, "expansion_along_the_normal_ang": 0.024, "volume_for_each_site_ang3": 22.77}, "perfect_crystal_r2SCAN": {"space_group": "F-43m (216)", "unstrained_cell_to_which_the_indices_refer": {"a_ang": 5.667, "b_ang": 5.667, "c_ang": 5.667, "alpha": 90.0, "beta": 90.0, "gamma": 90.0}, "bulk_modulus_at_fixed_shape_and_sites_GPa": 65, "unstrained_gap_eV": 1.88}, "structures_r2SCAN": {"about": "The atoms are those nearest the guest, in Å from it, with z along the fault's normal.", "cell_ang": [[12.021, -6.94, 0.0], [0.0, 13.88, 0.0], [0.0, 0.0, 26.197]], "at_a_height_of_0.41_ang": ["Ga 0.000 0.000 0.000", "Se -1.985 -1.147 -0.817", "Se 0.000 2.293 -0.817", "Se 1.986 -1.146 -0.817", "Se 0.000 0.001 2.437", "Zn -4.036 0.033 0.026", "Zn 2.048 3.479 0.026", "Zn 4.037 0.033 0.026", "Zn -1.989 -3.513 0.026", "Zn 1.990 -3.513 0.027", "Zn -2.047 3.480 0.026", "Zn -2.044 -1.180 3.287", "Zn 0.000 2.361 3.287", "Zn 2.044 -1.180 3.287", "Zn -1.997 -1.153 -3.335", "Zn 0.001 2.307 -3.334", "Zn 1.999 -1.153 -3.335", "Se 0.001 0.000 -4.127"], "at_the_reference": ["Ga 0.000 0.000 0.000", "Se -0.001 0.001 2.431", "Se 1.986 1.148 -0.814", "Se 0.000 -2.294 -0.815", "Se -1.987 1.147 -0.814", "Zn 4.036 -0.032 0.021", "Zn -2.047 -3.479 0.021", "Zn 2.046 -3.479 0.021", "Zn 1.989 3.512 0.021", "Zn -4.036 -0.032 0.021", "Zn -1.990 3.512 0.021", "Zn 2.044 -1.180 3.279", "Zn -2.046 -1.180 3.279", "Zn -0.001 2.362 3.279", "Zn 1.991 1.149 -3.326", "Zn 0.000 -2.299 -3.326", "Zn -1.991 1.149 -3.326"]}, "run_times": ["r²SCAN relaxation of the perfect crystal, in the DFT code (2 atoms): 9 s on 8 vCPUs (AMD EPYC).", "r²SCAN relaxation of a fault, with single points of it and of the perfect crystal, in the DFT code, 2 runs (16 to 28 atoms): 96 to 167 s each on 16 vCPUs (AMD EPYC).", "a search of a guest's sites and forms on the learned potential PET-MAD (192 atoms): 99 s on 16 vCPUs (AMD EPYC).", "r²SCAN runs of the wide cell without a guest, in the DFT code, 2 runs (192 atoms): 31 to 373 s each on 16 vCPUs (AMD EPYC).", "r²SCAN relaxation and single point of a guest at one site, in the DFT code, 5 runs (192 atoms): 641 to 804 s each on 16 vCPUs (AMD EPYC, Intel Xeon).", "HSE06 single points on r²SCAN's structures, in the DFT code (192 atoms): 103 s on one H100.", "PBEsol search for the perfect crystal's volume, in the DFT code (2 atoms): 4 s on 8 vCPUs (AMD EPYC).", "PBEsol single points on r²SCAN's structures, in the DFT code, 4 runs (192 atoms): 252 to 364 s each on 16 vCPUs (AMD EPYC, Intel Xeon)."]}